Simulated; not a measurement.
{"material": "C2/m TaSb₂(20-1) on Fm-3m SrSe(100)", "family": "metals on semiconductors and insulators", "design": {"substrate": "SrSe", "film": "TaSb2", "fit": 1}, "method": "One abrupt interface between two stoichiometric slabs in vacuum, at 0 K, with the film strained to the substrate. Indices are on the axes of each space group's standard setting. Each crystal was relaxed beforehand in r²SCAN+rVV10 in VASP. The learned potential PET-MAD ranked its faces and endings, and with D3 chose the arrangement, and but for magnetic metals and some other magnets set the film's thinning and inner displacements and each slab's far face, which DFT holds as they are. r²SCAN+rVV10 in our DFT code (PAW, 480 eV, dipole correction) relaxed up to 6 Å on each side of the interface, and the same atoms of each slab alone, for up to three pairs of endings. The values are those of the pair with the highest work of separation less the cost of its two cuts, which is the potential's less what the bare slabs gain in DFT. Band edges are those of the unstrained bulk crystals in HSE06, plus any spin–orbit shift from r²SCAN in VASP, lined up by the atoms' potentials in each slab's middle, and followed to the interface along any field there.", "check_against_measurements": {"summary": "The barriers were compared with published measurements on 249 pairs, whatever face was measured and with a pair's two barriers related by its measured gap, and were 0.45 eV off for electrons and 0.53 for holes (root mean square), with the largest misses on wide gaps. Their differences between two substrates under one metal beat predicting none, though for electrons only narrowly without the gaps of over 5 eV, but those between two metals on one substrate didn't: they were 0.44 eV off against 0.38, though 70% of those measured at 0.2 eV or more had the right sign. The works were compared with those of 62 pairs, mostly from liquid drops on ceramics or glass and then raised by 28% (the median by which the solid metals' calculated surface energies exceed their liquids' measured surface tensions), and were 0.76 J/m² too high on average, most of all on nitrides, SiC and diamond, and their differences were worse than predicting none (1.04 against 0.54 J/m²). The dipole is unchecked. Where two metals' barriers were calculated to differ by 0.65 eV or more, the measured difference was typically a third of that, so a ranking of metals is the calculation's, and may not hold in real contacts. The 25 electron barriers that were calculated at 0.6 eV or less, with 1.5 eV or more for holes, were 0.5 eV too low on average. About a fifth of the library was added after this comparison: most of its magnets, ordered alloys and semimetals, every crystal of over 24 atoms, and those with Pr, Nd or a noble gas. Eleven electron barriers with those metals, seven of them Cr's, were then 0.77 eV off, or 0.43 without Cr on BN, which was 2.2 eV too low. Three more were stopped unfinished.", "properties": {"electron barrier": {"bar": "missed, with an error in a change of substrate of 0.63 eV, against a bar of 0.40 and 1.31 for predicting no change", "least_change_taken_as_resolved": "0.65 eV"}, "hole barrier": {"bar": "missed, with an error in a change of substrate of 0.80 eV, against a bar of 0.40 and 1.71 for predicting no change", "least_change_taken_as_resolved": "0.8 eV"}}, "failed": {"a barrier's change between two metals on one substrate": "an error of 0.44 eV, against a bar of 0.40 and 0.38 for predicting no change", "work of separation": "an error in a change of 1.04 J/m², against a bar of 0.45 and 0.54 for predicting no change"}}, "known_limit": "Against measurements of liquid metals on crystals with a gap, this method's works of separation did worse than predicting no change. They are those of ideal, clean faces, and can be many times the measured ones, above all on diamond, SiC and nitrides. Our DFT code often warns that a k-mesh, which is shifted off Γ, lacks the crystal's symmetry. For 107 bulk crystals with that warning, the HSE06 gaps were within 0.1 eV of VASP's. Its effect on the slabs is untested.", "warnings": ["Nothing tests how far the two crystals would react in time, or whether this interface could be grown. Other faces, endings or oxygen contents can give very different values."], "caution": "Some of these results are doubtful; see the notes after them.", "substrate": {"formula": "SrSe", "space_group": "Fm-3m", "lattice_lengths_A": [6.251, 6.251, 6.251], "face": "(100)", "cells_in_the_ending": 1, "outer_planes_before_relaxing": "SrSe, SrSe at 3.1 Å", "on_the_relaxed_bare_face": "each element's outermost atom lies at a depth of 0.0 Å for Se and 0.1 Å for Sr", "hse06_gap_eV": 2.94, "r2scan_rvv10_gap_without_spin_orbit_coupling_eV": 2.6, "spin_orbit_coupling_included": true, "bare_ionisation_energy_eV": 4.91, "bare_electron_affinity_eV": 1.97}, "film": {"formula": "TaSb2", "space_group": "C2/m", "lattice_lengths_A": [10.245, 3.672, 8.328], "face": "(20-1)", "cells_in_the_ending": 1, "outer_planes_before_relaxing": "Sb, Sb at 0.3 Å, Ta at 1.0 Å, Ta at 2.1 Å", "on_the_relaxed_bare_face": "each element's outermost atom lies at a depth of 0.0 Å for Sb and 1.0 Å for Ta", "note": "The lattice lengths are the unstrained crystal's, and the bare levels the strained film's.", "bare_work_function_eV": 4.94}, "fit": "6 cells of TaSb₂(20-1) on 8 of SrSe(100), with [132] along [011], in 156.3 Å² and 204 atoms; the film is strained by +1.0% and −2.9% in the plane and +0.9% along its normal", "values": {"electron_barrier_eV": 2.02, "hole_barrier_eV": 0.92, "work_of_separation_J_per_m2": 0.44, "shortest_distance_across_A": 3.28, "interface_dipole_eV": 0.95}, "standard_errors": {}, "definitions": {"electron_barrier_eV": "The substrate's conduction edge less the Fermi level.", "hole_barrier_eV": "The Fermi level less the substrate's valence edge.", "work_of_separation_J_per_m2": "The energy to part the interface into two relaxed slabs, with the film still strained.", "shortest_distance_across_A": "The shortest distance between an atom of the substrate and one of the film.", "interface_dipole_eV": "How far joining raises the film's levels against the substrate's, from where a common vacuum level puts them."}, "search": ["the learned potential PET-MAD, with D3's dispersion, relaxed 32 placings, and has a work of separation of 0.51 J/m² for this one", "SrSe ends, before relaxing and in one cell of its face, in SrSe, SrSe at 3.1 Å", "TaSb₂ ends, before relaxing and in one cell of its face, in Sb, Sb at 0.3 Å, Ta at 1.0 Å, Ta at 2.1 Å"], "other_endings": [], "bonding": "shortest distance across 3.28 Å (Sb–Se, the film's atom first); contacts within 1.17 times their covalent radii and 0.7 Å of both atoms' shortest: Sb–Sr 5.8 per nm² at 3.38–3.86 Å, Ta–Sr 0.6 per nm² at 4.16 Å", "structure": {"cell_A": [[-8.84, 0.0, 0.0], [-4.42, -17.681, 0.0], [0.0, 0.0, 46.08]], "symbols": "Sr Se Sr Se Sr Se Sr Se Sr Se Sr Se Sr Se Sr Se Sr Se Sr Se Sr Se Sr Se Sr Se Sr Se Sr Se Sr Se Sr Se Sr Se Sr Se Sr Se Sr Se Sr Se Sr Se Sr Se Sr Se Sr Se Sr Se Sr Se Sr Se Sr Se Sr Se Sr Se Sr Se Sr Se Sr Se Sr Se Sr Se Sr Se Sr Se Sr Se Sr Se Sr Se Sr Se Sr Se Sr Se Sr Se Sr Se Sr Se Sb Sb Ta Ta Sb Sb Sb Sb Ta Ta Sb Sb Sb Sb Ta Ta Sb Sb Sb Sb Ta Ta Sb Sb Sb Sb Ta Ta Sb Sb Sb Sb Ta Ta Sb Sb Sb Sb Ta Ta Sb Sb Sb Sb Ta Ta Sb Sb Sb Sb Ta Ta Sb Sb Sb Sb Ta Ta Sb Sb Sb Sb Ta Ta Sb Sb Sb Sb Ta Ta Sb Sb Sb Sb Ta Ta Sb Sb Sb Sb Ta Ta Sb Sb Sb Sb Ta Ta Sb Sb Sb Sb Ta Ta Sb Sb Sb Sb Ta Ta Sb Sb Sb Sb Ta Ta Sb Sb", "substrate_atoms": 96, "positions_from_the_learned_potential_A": [[-6.63, -11.05, 7.11], [-8.84, -13.26, 7.03], [-8.84, -13.26, 10.15], [-6.63, -11.05, 10.17], [-6.63, -11.05, 13.28], [-8.84, -13.26, 13.28], [-8.84, -13.26, 16.41], [-6.63, -11.05, 16.41], [-6.63, -11.04, 19.52], [-8.85, -13.26, 19.5], [-8.89, -13.29, 22.6], [-6.67, -11.09, 22.51], [-6.63, -6.63, 7.11], [-8.84, -8.84, 7.03], [-8.84, -8.84, 10.15], [-6.63, -6.63, 10.17], [-6.63, -6.63, 13.28], [-8.84, -8.84, 13.28], [-8.84, -8.84, 16.41], [-6.63, -6.63, 16.41], [-6.61, -6.63, 19.59], [-8.84, -8.84, 19.53], [-8.8, -8.84, 22.69], [-6.58, -6.65, 22.68], [-6.63, -2.21, 7.11], [-8.84, -4.42, 7.03], [-8.84, -4.42, 10.15], [-6.63, -2.21, 10.17], [-6.63, -2.21, 13.28], [-8.84, -4.42, 13.28], [-8.84, -4.42, 16.41], [-6.63, -2.21, 16.41], [-6.62, -2.23, 19.54], [-8.83, -4.42, 19.52], [-8.8, -4.43, 22.71], [-6.6, -2.23, 22.56], [-11.05, -11.05, 7.11], [-4.42, -13.26, 7.03], [-4.42, -13.26, 10.15], [-11.05, -11.05, 10.17], [-11.05, -11.05, 13.28], [-4.42, -13.26, 13.28], [-4.42, -13.26, 16.41], [-11.05, -11.05, 16.41], [-11.06, -11.03, 19.57], [-4.43, -13.26, 19.49], [-4.47, -13.26, 22.59], [-11.07, -11.03, 22.69], [-2.21, -6.63, 7.11], [-4.42, -8.84, 7.03], [-4.42, -8.84, 10.15], [-2.21, -6.63, 10.17], [-2.21, -6.63, 13.28], [-4.42, -8.84, 13.28], [-4.42, -8.84, 16.41], [-2.21, -6.63, 16.41], [-2.21, -6.63, 19.55], [-4.41, -8.84, 19.54], [-4.42, -8.83, 22.76], [-2.16, -6.62, 22.57], [-2.21, -2.21, 7.11], [-4.42, -4.42, 7.03], [-4.42, -4.42, 10.15], [-2.21, -2.21, 10.17], [-2.21, -2.21, 13.28], [-4.42, -4.42, 13.28], [-4.42, -4.42, 16.41], [-2.21, -2.21, 16.41], [-2.22, -2.22, 19.58], [-4.41, -4.43, 19.55], [-4.37, -4.41, 22.78], [-2.2, -2.17, 22.63], [-6.63, -15.47, 7.11], [-8.84, -17.68, 7.03], [-8.84, -17.68, 10.15], [-6.63, -15.47, 10.17], [-6.63, -15.47, 13.28], [-4.42, -0.0, 13.28], [-4.42, -0.0, 16.41], [-6.63, -15.47, 16.41], [-6.64, -15.49, 19.56], [-8.84, -17.68, 19.53], [-4.47, -0.0, 22.75], [-6.68, -15.5, 22.69], [-11.05, -15.47, 7.11], [-4.42, -17.68, 7.03], [-13.26, -17.68, 10.15], [-11.05, -15.47, 10.17], [-11.05, -15.47, 13.28], [-0.0, -0.0, 13.28], [-0.0, -0.0, 16.41], [-11.05, -15.47, 16.41], [-11.06, -15.49, 19.5], [-0.01, -0.01, 19.5], [-8.85, -0.03, 22.62], [-11.12, -15.47, 22.49], [-10.24, -15.85, 39.05], [-2.65, -0.67, 38.83], [-5.41, -0.85, 37.95], [-0.92, -2.08, 36.85], [-3.64, -2.3, 36.31], [-9.28, -16.59, 35.88], [-11.84, -16.94, 33.93], [-4.22, -1.76, 33.62], [-9.14, -16.7, 32.97], [-2.51, -3.17, 31.8], [-3.02, -0.44, 31.16], [-10.87, -17.67, 30.84], [-2.38, -3.3, 28.89], [-8.03, -17.58, 28.45], [-6.33, -0.13, 27.91], [-1.86, -1.34, 26.82], [-4.58, -1.59, 25.91], [-10.26, -15.78, 25.77], [-8.03, -1.11, 39.05], [-4.86, -3.62, 38.83], [-7.62, -3.79, 37.95], [-3.13, -5.03, 36.85], [-5.85, -5.24, 36.31], [-7.07, -1.85, 35.88], [-0.79, -2.2, 33.93], [-6.43, -4.7, 33.62], [-6.93, -1.97, 32.97], [-4.72, -6.12, 31.8], [-5.23, -3.39, 31.16], [-8.66, -2.94, 30.84], [-4.61, -6.24, 28.9], [-5.83, -2.85, 28.48], [-8.55, -3.06, 27.9], [-4.09, -4.29, 26.86], [-6.79, -4.49, 25.92], [-8.09, -1.04, 25.79], [-1.4, -4.06, 39.05], [-7.07, -6.56, 38.83], [-9.83, -6.74, 37.95], [-5.34, -7.97, 36.85], [-8.06, -8.19, 36.31], [-9.28, -4.8, 35.88], [-3.0, -5.15, 33.93], [-8.64, -7.65, 33.62], [-9.14, -4.91, 32.97], [-6.93, -9.07, 31.8], [-7.44, -6.34, 31.16], [-2.03, -5.88, 30.84], [-6.8, -9.18, 28.91], [-8.04, -5.78, 28.46], [-1.92, -6.03, 27.91], [-6.31, -7.25, 26.83], [-9.04, -7.43, 25.95], [-1.51, -4.04, 25.73], [-3.61, -7.01, 39.05], [-9.28, -9.51, 38.83], [-3.2, -9.69, 37.95], [-7.55, -10.92, 36.85], [-10.27, -11.14, 36.31], [-2.65, -7.75, 35.88], [-5.21, -8.1, 33.93], [-10.85, -10.6, 33.62], [-2.51, -7.86, 32.97], [-9.14, -12.01, 31.8], [-9.65, -9.28, 31.16], [-4.24, -8.83, 30.84], [-8.99, -12.13, 28.91], [-10.25, -8.75, 28.47], [-4.13, -8.94, 27.91], [-8.48, -10.17, 26.87], [-11.16, -10.44, 25.93], [-3.69, -6.92, 25.77], [-5.82, -9.95, 39.05], [-11.49, -12.46, 38.83], [-5.41, -12.63, 37.95], [-9.76, -13.87, 36.85], [-3.64, -14.08, 36.31], [-4.86, -10.69, 35.88], [-7.42, -11.05, 33.93], [-4.22, -13.54, 33.62], [-4.72, -10.81, 32.97], [-11.35, -14.96, 31.8], [-11.86, -12.23, 31.16], [-6.45, -11.78, 30.84], [-11.2, -15.08, 28.91], [-3.59, -11.66, 28.48], [-6.3, -11.9, 27.89], [-10.67, -13.14, 26.87], [-4.55, -13.33, 25.95], [-5.9, -9.9, 25.74], [-8.03, -12.9, 39.05], [-4.86, -15.4, 38.83], [-7.62, -15.58, 37.95], [-11.97, -16.81, 36.85], [-5.85, -17.03, 36.31], [-7.07, -13.64, 35.88], [-9.63, -13.99, 33.93], [-6.43, -16.49, 33.62], [-6.93, -13.75, 32.97], [-0.3, -0.23, 31.8], [-5.23, -15.18, 31.16], [-8.66, -14.73, 30.84], [-0.18, -0.34, 28.9], [-5.79, -14.61, 28.49], [-8.5, -14.84, 27.93], [-4.04, -16.05, 26.86], [-6.75, -16.25, 25.96], [-8.06, -12.83, 25.78]], "relaxed_positions_A": [[-6.63, -11.05, 7.11], [-8.84, -13.26, 7.03], [-8.84, -13.26, 10.15], [-6.63, -11.05, 10.17], [-6.63, -11.05, 13.28], [-8.84, -13.26, 13.28], [-8.84, -13.26, 16.41], [-6.63, -11.05, 16.41], [-6.65, -11.04, 19.5], [-8.86, -13.27, 19.51], [-8.88, -13.28, 22.58], [-6.69, -11.08, 22.54], [-6.63, -6.63, 7.11], [-8.84, -8.84, 7.03], [-8.84, -8.84, 10.15], [-6.63, -6.63, 10.17], [-6.63, -6.63, 13.28], [-8.84, -8.84, 13.28], [-8.84, -8.84, 16.41], [-6.63, -6.63, 16.41], [-6.63, -6.63, 19.56], [-8.86, -8.84, 19.53], [-8.84, -8.83, 22.63], [-6.62, -6.66, 22.69], [-6.63, -2.21, 7.11], [-8.84, -4.42, 7.03], [-8.84, -4.42, 10.15], [-6.63, -2.21, 10.17], [-6.63, -2.21, 13.28], [-8.84, -4.42, 13.28], [-8.84, -4.42, 16.41], [-6.63, -2.21, 16.41], [-6.64, -2.22, 19.52], [-8.85, -4.43, 19.53], [-8.84, -4.43, 22.67], [-6.66, -2.22, 22.57], [-11.05, -11.05, 7.11], [-4.42, -13.26, 7.03], [-4.42, -13.26, 10.15], [-11.05, -11.05, 10.17], [-11.05, -11.05, 13.28], [-4.42, -13.26, 13.28], [-4.42, -13.26, 16.41], [-11.05, -11.05, 16.41], [-11.07, -11.04, 19.53], [-4.44, -13.26, 19.5], [-4.48, -13.26, 22.55], [-11.08, -11.04, 22.75], [-2.21, -6.63, 7.11], [-4.42, -8.84, 7.03], [-4.42, -8.84, 10.15], [-2.21, -6.63, 10.17], [-2.21, -6.63, 13.28], [-4.42, -8.84, 13.28], [-4.42, -8.84, 16.41], [-2.21, -6.63, 16.41], [-2.23, -6.62, 19.53], [-4.43, -8.85, 19.55], [-4.46, -8.84, 22.68], [-2.22, -6.64, 22.59], [-2.21, -2.21, 7.11], [-4.42, -4.42, 7.03], [-4.42, -4.42, 10.15], [-2.21, -2.21, 10.17], [-2.21, -2.21, 13.28], [-4.42, -4.42, 13.28], [-4.42, -4.42, 16.41], [-2.21, -2.21, 16.41], [-2.23, -2.22, 19.55], [-4.43, -4.42, 19.55], [-4.43, -4.41, 22.71], [-2.22, -2.16, 22.65], [-6.63, -15.47, 7.11], [-8.84, -17.68, 7.03], [-8.84, -17.68, 10.15], [-6.63, -15.47, 10.17], [-6.63, -15.47, 13.28], [-4.42, 0.0, 13.28], [-4.42, 0.0, 16.41], [-6.63, -15.47, 16.41], [-6.65, -15.49, 19.53], [-8.85, -17.68, 19.53], [-4.48, -0.01, 22.67], [-6.68, -15.51, 22.74], [-11.05, -15.47, 7.11], [-4.42, -17.68, 7.03], [-13.26, -17.68, 10.15], [-11.05, -15.47, 10.17], [-11.05, -15.47, 13.28], [0.0, 0.0, 13.28], [0.0, 0.0, 16.41], [-11.05, -15.47, 16.41], [-11.07, -15.49, 19.49], [-0.02, -0.0, 19.5], [-8.85, -0.03, 22.58], [-11.13, -15.46, 22.53], [-10.23, -15.82, 39.13], [-2.64, -0.65, 38.91], [-5.39, -0.82, 38.03], [-0.91, -2.06, 36.92], [-3.63, -2.28, 36.39], [-9.27, -16.56, 35.96], [-11.83, -16.92, 34.01], [-4.21, -1.73, 33.69], [-9.13, -16.68, 33.05], [-2.5, -3.15, 31.88], [-3.01, -0.42, 31.23], [-10.86, -17.65, 30.92], [-2.36, -3.27, 28.93], [-8.01, -17.59, 28.49], [-6.32, -0.12, 27.97], [-1.86, -1.34, 26.83], [-4.56, -1.59, 25.9], [-10.21, -15.82, 25.87], [-8.02, -1.09, 39.13], [-4.85, -3.6, 38.91], [-7.6, -3.77, 38.03], [-3.12, -5.0, 36.92], [-5.84, -5.22, 36.39], [-7.06, -1.83, 35.96], [-0.78, -2.18, 34.01], [-6.42, -4.68, 33.69], [-6.92, -1.95, 33.05], [-4.71, -6.1, 31.88], [-5.22, -3.37, 31.23], [-8.65, -2.92, 30.92], [-4.58, -6.22, 28.93], [-5.79, -2.83, 28.51], [-8.52, -3.04, 27.94], [-4.06, -4.27, 26.86], [-6.75, -4.48, 25.91], [-8.03, -1.05, 25.87], [-1.39, -4.04, 39.13], [-7.06, -6.54, 38.91], [-9.81, -6.72, 38.03], [-5.33, -7.95, 36.92], [-8.05, -8.17, 36.39], [-9.27, -4.78, 35.96], [-2.99, -5.13, 34.01], [-8.63, -7.63, 33.69], [-9.13, -4.89, 33.05], [-6.92, -9.04, 31.88], [-7.43, -6.31, 31.23], [-2.02, -5.86, 30.92], [-6.78, -9.16, 28.93], [-7.99, -5.76, 28.49], [-1.89, -6.0, 27.97], [-6.26, -7.22, 26.83], [-8.97, -7.44, 25.96], [-1.42, -4.06, 25.83], [-3.6, -6.98, 39.13], [-9.27, -9.49, 38.91], [-3.18, -9.66, 38.03], [-7.54, -10.9, 36.92], [-10.26, -11.12, 36.39], [-2.64, -7.72, 35.96], [-5.2, -8.08, 34.01], [-10.84, -10.58, 33.69], [-2.5, -7.84, 33.05], [-9.13, -11.99, 31.88], [-9.64, -9.26, 31.23], [-4.23, -8.81, 30.92], [-8.98, -12.11, 28.94], [-10.19, -8.72, 28.49], [-4.09, -8.94, 27.97], [-8.45, -10.15, 26.86], [-11.15, -10.43, 25.97], [-3.61, -6.94, 25.87], [-5.81, -9.93, 39.13], [-11.48, -12.44, 38.91], [-5.39, -12.61, 38.03], [-9.75, -13.84, 36.92], [-3.63, -14.06, 36.39], [-4.85, -10.67, 35.96], [-7.41, -11.02, 34.01], [-4.21, -13.52, 33.69], [-4.71, -10.79, 33.05], [-11.34, -14.94, 31.88], [-11.85, -12.21, 31.23], [-6.44, -11.76, 30.92], [-11.19, -15.06, 28.94], [-3.57, -11.68, 28.51], [-6.29, -11.89, 27.94], [-10.67, -13.14, 26.86], [-4.53, -13.33, 25.93], [-5.81, -9.92, 25.85], [-8.02, -12.88, 39.13], [-4.85, -15.38, 38.91], [-7.6, -15.56, 38.03], [-11.96, -16.79, 36.92], [-5.84, -17.01, 36.39], [-7.06, -13.62, 35.96], [-9.62, -13.97, 34.01], [-6.42, -16.47, 33.69], [-6.92, -13.73, 33.05], [-0.29, -0.2, 31.88], [-5.22, -15.16, 31.23], [-8.65, -14.7, 30.92], [-0.17, -0.33, 28.93], [-5.76, -14.6, 28.52], [-8.48, -14.83, 27.98], [-4.03, -16.04, 26.85], [-6.75, -16.26, 25.98], [-8.02, -12.87, 25.86]], "largest_force_eV_per_A": 0.078}, "notes_on_the_results": {"warnings": ["TaSb₂ has few states at its Fermi level, which its faces, strain or doping can therefore move, and it's calculated without spin–orbit coupling."]}, "run_times": ["structure search with the learned potential PET-MAD and D3 (204 atoms): 125 s on 16 vCPUs (AMD EPYC).", "r²SCAN+rVV10 potentials and edges of a bulk crystal in our DFT code (2 atoms): 7 s on 16 vCPUs (Intel Xeon).", "HSE06 band edges of a bulk crystal in our DFT code (2 atoms): 6 s on 16 vCPUs (AMD EPYC).", "r²SCAN+rVV10 relaxation of a slab in our DFT code, 3 runs (96 to 204 atoms): 67 to 1,417 s each on 16 vCPUs (AMD EPYC).", "r²SCAN+rVV10 single point of a slab in our DFT code (204 atoms): 722 s on 60 vCPUs (Intel Xeon).", "r²SCAN+rVV10 single point of a slab in our DFT code, 2 runs (96 to 108 atoms): 202 to 206 s each on 16 vCPUs (AMD EPYC, Intel Xeon)."]}